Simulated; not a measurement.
{"formula": "Ca2Pd7P4", "space_group": "Pmn2_1", "property": "plasma frequency and Fermi velocity", "method": {"name": "r²SCAN", "program": "The DFT code and BoltzTraP2 26.3.1", "known_error": "In our tests on 28 metals, its plasma frequencies missed the measured ones by 13% in the median and were mostly too high, most of all in the magnets Fe and FeSn, at 1.7 and 2.6 times the measured."}, "notes": ["BoltzTraP2 interpolated the bands from 605 irreducible k-points. The sums over the Fermi surface are at 300 K, without spin–orbit coupling. The plasma frequency is Drude's, unscreened. All electrons are taken to have one mean free path λ, which isn't calculated. Correlations that make electrons heavier are left out."], "values": {"plasma_frequency_eV": 2.19, "rms_fermi_velocity_1e5_m_per_s": 2.52, "resistivity_times_mean_free_path_1e-16_ohm_m2": 27.9, "lowest_plasma_frequency_eV": 1.89, "highest_plasma_frequency_eV": 2.56, "resistivity_times_mean_free_path_along_best_axis_1e-16_ohm_m2": 20.9, "resistivity_times_mean_free_path_along_worst_axis_1e-16_ohm_m2": 35.5}, "structure": {"cell": {"a": 3.979, "b": 9.805, "c": 11.045}, "sites": [["Ca", "2a", 0, 0.0647, 0], ["Ca", "2a", 0, 0.4353, 0.2066], ["Pd", "2a", 0, 0.0489, 0.6862], ["Pd", "2a", 0, 0.087, 0.3098], ["Pd", "2a", 0, 0.3058, 0.7984], ["Pd", "2a", 0, 0.4112, 0.5197], ["Pd", "2a", 0, 0.6894, 0.4861], ["Pd", "2a", 0, 0.7225, 0.8731], ["Pd", "2a", 0, 0.7568, 0.1225], ["P", "2a", 0, 0.1747, 0.5047], ["P", "2a", 0, 0.4844, 0.9307], ["P", "2a", 0, 0.807, 0.6741], ["P", "2a", 0, 0.8422, 0.3178]], "relaxed_in": "r²SCAN", "starting_structure": "a guess, made by putting other elements into another crystal's structure, and relaxing or resizing it with learned potentials"}, "ground_state": {"method": "r²SCAN", "program": "dft", "energy_above_hull_meV_per_atom": 24, "magnetic_order": "none"}, "notes_on_the_results": {"notes": ["The plasma frequency is 2.56 eV along a, 2.05 along b and 1.89 along c, with a root mean square of 2.19. On their own k-mesh, these sums have 0.48 states per eV and atom at the Fermi level.", "The resistivity times λ is 20.9 × 10⁻¹⁶ Ω m² along a, 31.9 along b and 35.5 along c, with a harmonic mean of 27.9."]}, "run_times": {"this_property": ["r²SCAN single point with band energies, 8 runs (26 atoms, 108 k-points): from 49 s (bands at 46 k-points) to 5.7 min (bands at 320 k-points) on 16 vCPUs (Intel Xeon), summing to 27 min.", "BoltzTraP2, band interpolation and Boltzmann transport, 4 runs (26 atoms): from 3 s (12 bands, 46 irreducible k-points) to 5 s (12 bands, 605 irreducible k-points) on 4 vCPUs (AMD EPYC), summing to 15 s.", "Together these used 7.1 vCPU-hours."]}}